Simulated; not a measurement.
{"property": "local vibrational modes of a defect", "host": "silicon", "formula": "Si", "defect": "C on a site of Si paired with In on a site of Si", "symbol": "C_Si–In_Si", "charge": "-1", "space_group_of_the_host": "Fd-3m", "series": ["Local modes of C on a site of Si paired with another defect, in silicon", "Local modes of C_Si–In_Si in silicon, by charge", "Local modes of C_Si–In_Si(-1) across hosts"], "method": "Every value is calculated by DFT, and not measured, in the plane-wave PAW program VASP 6.6.1, and is in the meta-GGA r²SCAN unless it's under another method's name. The cell has 216 sites, on the lattice of r²SCAN in our DFT code, with one mean-value k-point, a cutoff of 500 eV and the PAW files C_GW_new, In_d and Si. Its charge has a uniform background, and its forces no correction for that. Each run began with a rough one in PBEsol, from neutral atoms, whose mismatch in charge can set off a BRMIX warning there. The form and spin that it starts from were the lowest at this charge in HSE06, in a search of many sites, shapes and spins in our DFT code, on an earlier build, in which this charge is stable for some Fermi levels. That leaves out states whose carrier spreads into the host's bands. Such a search misses a lower form in about 4% of cases. r²SCAN relaxed that start, and moved the light atom (C#1) by ±0.02 Å along three axes. The other force constants began as the perfect supercell's in r²SCAN, with guessed springs for new bonds. Those that a local mode needs were then calculated, by further moves along it, until at least 95% of it lay along calculated moves. That analysis is by our own code. To compare methods, r²SCAN, the screened hybrid HSE06 and the GGAs PBEsol and RPBE were each set to relax the defect in a cell of 64 sites with one k-point, and to move it there along the highest of those modes, up to three (only the highest of a degenerate set), allowing for a small change in their shape. All keep that one lattice. Each method's own would change its values. There is no dispersion term, spin–orbit coupling, temperature or zero-point expansion of the lattice.", "lab_check": "For modes of heavier atoms, r²SCAN passed a check against 45 measured lines in semiconductors, with none in an oxide. It found no mode for one. Its harmonic values of the rest were 2.0% off on average and 9% at worst, and its changes between defects in one host were 8% off, with the right sign in 269 of the 270 that were over 3%. HSE06 was about 2% off, and PBEsol and RPBE 3 to 4% too low. Over both H and heavier atoms, 45 isotope shifts were 4.6% off. Most of the measured lines were read in abstracts, reviews and tables, and no mode in a gap of the host's bands was among them.", "known_error": "In four defects in silicon, a 2×2×2 k-mesh changed the local modes in this cell by at most 1.3%. But it changed the two of H beside Pt by 6% and 25%, and H beside Ag didn't converge on it, so a defect with a deep level and a soft bond can be much further off. Harder PAW files at 950 eV changed 115 defects' modes by 0.5% on average and 7% at most. Moving every atom changed three defects' by at most 0.2%. A mode near a band's edge can count as local in one cell and not in another, and one can be missed if it's weakly localised, above all in a gap, or if it lies mostly on a displaced neighbour. Under 1,000 cm⁻¹ HSE06's values, which come from its forces, are now and then rough. ", "definitions": "A local mode here lies outside the perfect crystal's phonon bands (over 1% above their top, or in a gap and 2.5% clear of them), and has at least 30% of its kinetic energy on the light atoms and their neighbours. The defect's other atoms may have modes of their own, which are given apart, and only where they were calculated and lie over 2% above the bands. The point group is that of the atoms within about 3 Å of the defect, to 0.05 Å. Modes that it makes degenerate are given as one, at their mean, since the cell's shape and its k-points can split them, and can lower the point group too. Wavenumbers are harmonic unless they're called anharmonic, and are for each element's commonest isotope. Whether a mode shows in infrared absorption or Raman scattering isn't calculated. A light atom's force constants and own wavenumbers are with every other atom held, along its three principal axes, and aren't lines of a spectrum. Its quartiles are those of the wavenumbers among which its kinetic energy along that axis is shared once all atoms move. Inside the host's bands these are rough, since they rest mostly on the perfect crystal's force constants, and are no sharp lines. A small v is a vacancy.", "structure_in_r²SCAN": {"shape": "One C lies on a 4-fold site of Si, with 3 Si at 1.95 Å and 1 In at 2.32 Å. One In lies 0.31 Å from a 4-fold site of Si, with 1 C at 2.32 Å and 3 Si at 2.56 Å. Those two atoms are 2.32 Å apart.", "point_group": "C3v", "atoms_Å": {"C#1": "0.000 0.000 0.000", "Si#2": "1.267 1.044 1.047", "Si#3": "-1.048 1.043 -1.266", "Si#4": "-1.046 -1.269 1.044", "In#5": "1.336 -1.339 -1.337"}, "largest_force_left_eV/Å": 0.005}, "electrons_in_r²SCAN": {"net_spin_μB": 0, "least_gap_within_one_spin_at_the_k_point_eV": 1.06, "energies_of_other_net_spins_above_it_unrelaxed_with_64_sites_and_one_k_point_eV": {"2 μB": 1.19}}, "top_of_the_host's_phonon_bands_in_r²SCAN": "519 cm⁻¹, from the force constants of a perfect cell of 216 sites.", "local_modes": [{"r²SCAN_wavenumber_cm⁻¹": 667, "degeneracy": 2, "split_in_this_cell_into_cm⁻¹": [669, 664], "lies": "28% above the host's phonon bands", "shares_of_its_kinetic_energy": {"C#1": 0.81, "Si#3": 0.06, "Si#2": 0.06, "Si#4": 0.06}, "isotopes_in_r²SCAN": [{"change": "¹³C in place of ¹²C at C#1", "wavenumber_cm⁻¹": 646, "shift_cm⁻¹": -21.1}], "by_method_with_64_sites_and_one_k_point_cm⁻¹": {"r²SCAN": 664, "HSE06": 681, "PBEsol": 664, "RPBE": 666}, "methods'_range_as_%_of_their_mean": 2.5}, {"r²SCAN_wavenumber_cm⁻¹": 534, "degeneracy": 1, "lies": "3% above the host's phonon bands", "shares_of_its_kinetic_energy": {"C#1": 0.66, "Si#3": 0.06, "Si#4": 0.06, "Si#2": 0.06}, "moves_for_a_longest_of_1": {"C#1": "-0.58 0.57 0.58", "Si#2": "0.02 -0.14 -0.14", "Si#3": "0.14 -0.15 -0.02", "Si#4": "0.14 -0.01 -0.14"}, "changes_of_bonds_with_those_moves": {"C#1–Si#3": -0.38, "C#1–Si#2": -0.38, "C#1–Si#4": -0.4, "C#1–In#5": 1.03}, "direction_of_C#1's_move": "1° from a ⟨111⟩ direction", "isotopes_in_r²SCAN": [{"change": "¹³C in place of ¹²C at C#1", "no_value": "It then mixes with other modes, or no longer counts as local."}], "by_method_with_64_sites_and_one_k_point_cm⁻¹": {"r²SCAN": 541, "HSE06": 552, "PBEsol": 537, "RPBE": 533}, "methods'_range_as_%_of_their_mean": 3.4}], "light_atoms_in_r²SCAN": [{"atom": "C#1", "neighbours_Å": {"Si#3": 1.947, "Si#2": 1.947, "Si#4": 1.948, "In#5": 2.316}, "principal_axes": [{"axis": "0.71 0.00 0.71", "force_constant_eV/Å²": 16.7, "own_wavenumber_cm⁻¹": 615, "quartiles_cm⁻¹": [670, 670, 670]}, {"axis": "-0.40 -0.82 0.40", "force_constant_eV/Å²": 16.4, "own_wavenumber_cm⁻¹": 610, "quartiles_cm⁻¹": [660, 660, 660]}, {"axis": "-0.58 0.57 0.58", "force_constant_eV/Å²": 10.9, "own_wavenumber_cm⁻¹": 497, "quartiles_cm⁻¹": [470, 530, 530]}]}], "bonds_by_method_with_64_sites_and_one_k_point_Å": {"mean from C#1 to Si#3, Si#2 and Si#4": {"r²SCAN": 1.957, "HSE06": 1.954, "PBEsol": 1.951, "RPBE": 1.958}}, "host_crystal": {"primitive_cell_Å": ["0.0000 2.7221 -2.7221", "-2.7221 -2.7221 0.0000", "0.0000 2.7221 2.7221"], "supercell_matrices": {"216 sites": [[-3, -6, -3], [-3, 0, 3], [-3, 0, -3]], "64 sites": [[-2, -4, -2], [-2, 0, 2], [-2, 0, -2]]}}, "run_times": ["r²SCAN relaxation, force constants and local modes, in VASP, in the main cell (216 atoms): 3,001 s on 32 vCPUs (Intel Xeon).", "r²SCAN relaxation and displacements, in VASP, in the small cell (64 atoms): 287 s on 16 vCPUs (AMD EPYC).", "HSE06 relaxation and displacements, in VASP, in the small cell (64 atoms): 518 s on 16 vCPUs (AMD EPYC).", "PBEsol relaxation and displacements, in VASP, in the small cell (64 atoms): 137 s on 16 vCPUs (AMD EPYC).", "RPBE relaxation and displacements, in VASP, in the small cell (64 atoms): 141 s on 16 vCPUs (AMD EPYC).", "r²SCAN single point at another spin, in VASP, in the small cell (64 atoms): 72 s on 16 vCPUs (Intel Xeon)."]}